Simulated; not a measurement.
{"material": "amorphous Si₆₉Ta₂₂Al₉ oxynitride with 19% N", "family": "silicate, aluminate and oxynitride glasses", "design": {"Al": 9, "Mg": 0, "Sr": 0, "La": 0, "Y": 0, "Sc": 0, "Ta": 22, "Ti": 0, "nitrogen": 19}, "nominal_atomic_percent": {"Si": 23.91, "Ta": 7.62, "Al": 3.12, "O": 52.93, "N": 12.42}, "method": "One small cell of this glass, which a learned potential quenched from the melt. r²SCAN in the DFT code relaxed the atoms without spin, in a cell whose volume the potential had set, and HSE06 was run on the result. A gap lies between a cell's highest filled and lowest empty levels at Γ, so tail and defect states count. The formation energy is from the elements' crystals and O₂ and N₂ molecules, with no correction. The quench is many orders of magnitude faster than any real melt's, and the glass has no hydrogen or pores, so a deposited film may be denser or lighter. This composition may crystallise, unmix or lose nitrogen when it is really melted.", "check_against_measurements": "None of these values has been checked against measurements.", "atoms_in_the_cell": {"Al": 2, "N": 10, "O": 41, "Si": 19, "Ta": 6}, "shows_crystalline_order": false, "formation_energy_ev_per_atom": -2.463, "r2scan_gap_ev": 2.71, "hse06_gap_ev": 3.663, "relaxation": {"converged": true, "steps": 6, "energy_change_ev": -0.174, "largest_force_left_ev_per_angstrom": 0.046}, "structure_from_the_learned_potential": {"cubic_cell_side_angstrom": 10.403, "positions_angstrom": {"Al": [[8.298, 6.001, 3.062], [0.35, 5.31, 1.553]], "N": [[4.192, 2.203, 8.855], [3.363, 6.959, 6.487], [1.367, 2.47, 7.708], [2.918, 1.192, 5.465], [5.335, 0.238, 6.683], [8.802, 2.815, 4.913], [9.381, 9.415, 2.06], [4.866, 5.043, 2.227], [1.43, 2.938, 4.598], [3.274, 3.786, 6.723]], "O": [[8.699, 1.658, 2.448], [3.484, 7.24, 1.263], [0.233, 5.347, 5.978], [1.364, 8.018, 4.944], [3.253, 7.881, 9.156], [9.117, 2.766, 8.7], [7.408, 7.574, 1.998], [10.121, 5.403, 8.447], [8.861, 7.068, 6.795], [9.853, 4.856, 3.033], [2.725, 1.146, 2.591], [8.756, 0.675, 0.035], [6.967, 8.269, 5.5], [9.447, 7.282, 3.598], [8.013, 8.28, 10.233], [3.846, 9.082, 4.866], [5.334, 8.716, 0.329], [6.066, 3.635, 0.127], [7.023, 0.8, 4.307], [2.817, 9.505, 7.198], [6.305, 6.19, 6.878], [7.721, 5.788, 4.696], [0.646, 0.868, 1.157], [5.178, 4.786, 4.959], [3.4, 6.664, 3.797], [2.265, 4.156, 9.414], [0.021, 3.979, 0.464], [9.221, 9.781, 5.043], [7.563, 4.996, 1.847], [2.004, 5.297, 2.031], [6.251, 0.47, 9.274], [9.929, 6.805, 1.074], [4.917, 4.784, 8.459], [6.118, 6.263, 0.064], [6.487, 2.548, 8.076], [1.49, 9.323, 2.781], [6.546, 3.104, 3.332], [8.252, 0.226, 7.345], [1.012, 7.495, 7.65], [3.983, 2.963, 3.64], [2.884, 9.76, 0.599]], "Si": [[2.774, 1.987, 3.941], [6.167, 4.98, 1.085], [8.907, 8.038, 1.22], [10.289, 6.414, 7.183], [5.438, 3.418, 9.083], [9.465, 0.59, 1.492], [3.763, 10.224, 6.044], [3.725, 8.413, 0.214], [6.604, 7.736, 0.493], [2.888, 3.176, 8.298], [7.798, 2.153, 3.736], [5.331, 1.138, 8.114], [2.587, 7.956, 7.682], [5.207, 3.978, 3.555], [7.484, 6.755, 5.943], [3.404, 6.01, 2.289], [1.937, 0.047, 1.728], [2.967, 7.696, 4.937], [2.138, 2.591, 6.16]], "Ta": [[7.992, 1.263, 8.869], [10.337, 8.824, 3.858], [7.371, 10.067, 5.733], [0.32, 3.76, 9.07], [4.543, 5.372, 6.624], [10.188, 4.002, 4.688]]}}, "structure_relaxed_by_dft": {"cubic_cell_side_angstrom": 10.403, "positions_angstrom": {"Al": [[8.264, 6.019, 3.034], [0.353, 5.324, 1.532]], "N": [[4.194, 2.227, 8.837], [3.358, 6.948, 6.484], [1.364, 2.474, 7.71], [2.916, 1.161, 5.463], [5.349, 0.229, 6.69], [8.823, 2.909, 4.892], [9.364, 9.414, 2.094], [4.861, 5.016, 2.232], [1.442, 2.915, 4.571], [3.27, 3.785, 6.703]], "O": [[8.719, 1.677, 2.462], [3.479, 7.217, 1.255], [0.255, 5.347, 5.978], [1.385, 8.041, 4.963], [3.237, 7.862, 9.158], [9.086, 2.754, 8.697], [7.422, 7.534, 1.994], [10.112, 5.421, 8.46], [8.864, 7.069, 6.776], [9.841, 4.893, 3.015], [2.745, 1.115, 2.577], [8.764, 0.647, 0.049], [6.993, 8.313, 5.468], [9.444, 7.29, 3.64], [7.977, 8.302, 10.242], [3.874, 9.074, 4.863], [5.32, 8.715, 0.324], [6.084, 3.641, 0.112], [7.078, 0.817, 4.339], [2.832, 9.497, 7.208], [6.287, 6.24, 6.856], [7.679, 5.828, 4.662], [0.642, 0.862, 1.185], [5.154, 4.797, 4.947], [3.394, 6.664, 3.785], [2.229, 4.169, 9.4], [0.02, 3.982, 0.453], [9.254, 9.827, 5.062], [7.563, 4.966, 1.835], [2.001, 5.274, 2.044], [6.25, 0.477, 9.272], [9.908, 6.824, 1.085], [4.94, 4.794, 8.433], [6.075, 6.264, 0.094], [6.514, 2.541, 8.084], [1.484, 9.302, 2.791], [6.543, 3.097, 3.345], [8.273, 0.201, 7.391], [1.002, 7.491, 7.657], [3.991, 2.925, 3.657], [2.858, 9.737, 0.586]], "Si": [[2.77, 1.951, 3.933], [6.164, 4.969, 1.091], [8.887, 8.065, 1.22], [10.29, 6.405, 7.169], [5.452, 3.424, 9.063], [9.466, 0.585, 1.52], [3.781, 10.209, 6.047], [3.709, 8.397, 0.214], [6.586, 7.73, 0.503], [2.863, 3.189, 8.286], [7.827, 2.191, 3.753], [5.329, 1.152, 8.103], [2.582, 7.95, 7.679], [5.19, 3.951, 3.56], [7.476, 6.774, 5.931], [3.405, 5.994, 2.294], [1.931, 0.014, 1.736], [2.981, 7.695, 4.935], [2.117, 2.56, 6.163]], "Ta": [[7.992, 1.243, 8.902], [10.347, 8.809, 3.888], [7.434, 10.08, 5.749], [0.29, 3.765, 9.061], [4.536, 5.359, 6.612], [10.244, 4.033, 4.637]]}}, "run_times": ["a learned potential's quench at 7 K/ps in LAMMPS, 4 melts to a run, 4 runs (398 to 401 atoms): 3,262 to 3,343 s each on 4 vCPUs (Intel Xeon).", "a learned potential's quench of 6 small cells in LAMMPS (78 atoms): 164 s on 4 vCPUs (Intel Xeon).", "r²SCAN relaxation, 6 runs (78 atoms): 30 to 196 s each on 16 vCPUs (AMD EPYC, Intel Xeon).", "r²SCAN single point, 6 runs (78 atoms): 5 to 26 s each on 16 vCPUs (AMD EPYC, Intel Xeon).", "HSE06 single point, 6 runs (78 atoms): 14 to 27 s each on 16 vCPUs (AMD EPYC, Intel Xeon)."]}